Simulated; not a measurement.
{"formula": "Sc2Cr2C3", "space_group": "C2/m", "property": "magnetic ground state among collinear orders", "method": {"name": "r²SCAN", "program": "dft", "known_error": "On metals of V to Ni other than oxides and halides in our tests, it told rightly whether a magnet has a net moment or is an antiferromagnet in 82 of 96, made strong magnets' net moments 14% too large on average, and gave moments to 13 of 22 that have no magnetic order. Its competing phases and elements may have used any of our builds. Put on one zero, their energies agreed within 0.13 meV per atom in nine of ten, but about one magnetic run in fifty ended in another state."}, "notes": ["The moments are spins alone, and a site's is that within a sphere whose radius is about 0.4 of its atom's shortest bond.", "A label such as C1 counts that element's sites, in the structure's order.", "Plain r²SCAN's moments in the antiferromagnetic metals that we tested were about right where the measured ones are large, but 1 to 2 μB too high where those are about 2 μB or less. Plain r²SCAN also gives moments, small or large, to many metals that have no magnetic order."], "caution": "Some of these results are doubtful; see the notes after them.", "structure": {"cell": {"a": 10.764, "b": 3.131, "c": 5.323, "beta": 112.31}, "sites": [["Sc", "4i", 0.3882, 0, 0.1652], ["Cr", "4i", 0.1594, 0, 0.324], ["C", "2a", 0, 0, 0], ["C", "4i", 0.244, 0, 0.7275]], "relaxed_in": "r²SCAN", "starting_structure": "a guess, made by putting other elements into another crystal's structure, and relaxing or resizing it with learned potentials"}, "values": {"magnetic_order": "antiferromagnetic", "kind_of_order_is_decided_in_this_method": true, "net_moment_μB_per_formula_unit": 0.0, "site_moments_μB": {"Cr": [0.83, -0.83], "C1": [0.1, -0.1], "C2": [0.04, -0.04]}, "list_of_orders": [{"order": "spins opposed in half of the Cr–Cr pairs at 2.62 Å, none at 3.81 Å and 1/3 at 6.83 Å (0.3 μB on Cr)", "energy_meV_per_magnetic_atom": -4.7}, {"order": "spins opposed in half of the Cr–Cr pairs at 2.62 Å, none at 3.81 Å and 2/3 at 6.83 Å (0.3 μB on Cr)", "energy_meV_per_magnetic_atom": -4.2}, {"order": "the ground state's order (spins opposed in all of the Cr–Cr pairs at 2.62 Å, none at 3.81 Å and 2/3 at 6.83 Å)", "energy_meV_per_magnetic_atom": 0.0}, {"order": "no moments", "energy_meV_per_magnetic_atom": 0}]}, "ground_state": {"method": "r²SCAN", "program": "dft", "energy_above_hull_meV_per_atom": 0}, "notes_on_the_results": {"notes": ["By their coarse meshes of k-points, the list's energies can be several meV off.", "Spins are opposed in all of the Cr–Cr pairs at 2.64 Å and in none at 3.13 Å. The spins form alternating (101) layers, 1.9 Å apart. DFT often gives a metal weak moments that the real one lacks, so this one's may not be real.", "This is the lowest state found from 21 collinear starts. The list's distances and energies, per Cr, are from rougher runs with fewer k-points, on the structure relaxed from parallel spins. With the two compared states relaxed and with the full k-points, this state lies 8.4 meV per Cr below the state without moments. The order that is lowest in the list ends 3.2 meV per Cr above this one."]}}